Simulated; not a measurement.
{"solid": "ZrZn2", "about": "A crystal that was calculated as a possible film or rival in conductors' atomic layer deposition. It may be unstable, or no solid at these temperatures. It was relaxed from a database's structure, with no shaking. No other forms were searched, so this needn't be the lowest or the usual one.", "method": "Plane-wave PAW DFT, with no Hubbard U or spin–orbit coupling. rev-vdW-DF2 made the structures, and the other functionals are single points on those. Each energy had a search for lower electronic states, and is extrapolated to no smearing. optB88-vdW is close kin to rev-vdW-DF2, so their agreement shows little, and RPBE has no dispersion, which leaves layered and molecular crystals strained or unbound. Every functional's thermal terms come from rev-vdW-DF2's harmonic phonons (by phonopy), at a fixed volume, with no electronic, magnetic or configurational entropy. Melting, sublimation and other changes of phase are ignored.", "lab_check": "This sort of solid hasn't been checked against measurements here.", "formation_in_eV_an_atom": {"from": "solid Zr and solid Zn", "static_energy": {"rev-vdW-DF2": -0.303, "r²SCAN+rVV10": -0.391, "optB88-vdW": -0.294, "RPBE": -0.288}, "agreement_on_that": "The methods agree on the sign, and range over 0.10 eV an atom, or 32% of their mean.", "enthalpy_at_298_K": {"rev-vdW-DF2": -0.303, "r²SCAN+rVV10": -0.391, "optB88-vdW": -0.294, "RPBE": -0.287}, "free_energy_at_200_°C": {"rev-vdW-DF2": -0.276, "r²SCAN+rVV10": -0.364, "optB88-vdW": -0.267, "RPBE": -0.26}, "free_energy_at_300_°C": {"rev-vdW-DF2": -0.27, "r²SCAN+rVV10": -0.358, "optB88-vdW": -0.261, "RPBE": -0.255}, "free_energy_at_400_°C": {"rev-vdW-DF2": -0.264, "r²SCAN+rVV10": -0.352, "optB88-vdW": -0.255, "RPBE": -0.249}}, "in_rev-vdW-DF2": {"space_group": "Fd-3m (227)", "volume_in_Å³_an_atom": 16.59, "shortest_distances_in_Å": {"Zn–Zn": 2.601, "Zn–Zr": 3.05, "Zr–Zr": 3.185}, "structure": {"cell": {"a_Å": 5.201, "b_Å": 5.201, "c_Å": 5.201, "alpha": 60.0, "beta": 60.0, "gamma": 60.0}, "fractional_positions": "Zr 0.2500 0.2500 0.2500; Zr 0.0000 0.0000 0.0000; Zn 0.6250 0.6250 0.1250; Zn 0.1250 0.6250 0.6250; Zn 0.6250 0.1250 0.6250; Zn 0.6250 0.6250 0.6250"}, "phonons": {"atoms_in_the_supercell": 36, "highest_in_cm⁻¹_with_no_LO–TO_splitting": 266, "zero_point_energy_in_eV_an_atom": 0.026, "entropy_at_298_K_in_J/K_a_mole_of_formula_units": 108.7}}, "moments_in_μB": {"rev-vdW-DF2": {"largest_on_an_atom": 0.66, "net_a_formula_unit": 0.8}, "r²SCAN+rVV10": {"largest_on_an_atom": 0.96, "net_a_formula_unit": 1.11}, "optB88-vdW": {"largest_on_an_atom": 0.69, "net_a_formula_unit": 0.82}, "RPBE": {"largest_on_an_atom": 0.78, "net_a_formula_unit": 0.93}}, "doubts": ["Only collinear magnetic orders that fit this cell were searched."], "run_times": ["rev-vdW-DF2 relaxation of a crystal, 2 runs (6 atoms): 10 to 11 s each on 16 vCPUs (Intel Xeon).", "rev-vdW-DF2 single point, with a search for lower electronic states, 2 runs (6 atoms): 12 to 14 s each on 16 vCPUs (AMD EPYC, Intel Xeon).", "r²SCAN+rVV10 single point, with a search for lower electronic states (6 atoms): 40 s on 16 vCPUs (Intel Xeon).", "optB88-vdW single point, with a search for lower electronic states (6 atoms): 15 s on 16 vCPUs (Intel Xeon).", "RPBE single point, with a search for lower electronic states (6 atoms): 9 s on 16 vCPUs (AMD EPYC).", "rev-vdW-DF2 forces for phonopy's finite displacements, in the DFT code (36 atoms): 991 s on 16 vCPUs (Intel Xeon)."]}